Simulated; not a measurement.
{"series": "In in place of Al at the dislocations of Al", "what_changes": "the dislocation", "about": "These values are gathered from the members' own records, and the series may have further members that aren't given here. A pair of members is compared in the methods that have both. The methods disagree on it if two put it in opposite orders, each by more than any stated margin, and it's otherwise too close to tell if one is within that margin. Signs are counted likewise. A percentage is null where the mean size is within the margin. Agreement between methods doesn't show that they're right.", "quantities": [{"quantity": "the binding energy at the best place found, in eV (positive for attraction)", "methods_and_checks": ["Plane-wave PAW DFT, on periodic arrays of dislocations 1 to 4 nm apart. PBEsol relaxed the structures, or RPBE those of Fe, Co and Ni, and the other methods are single points. This kind of calculation narrowly missed its check against measurements. r²SCAN gave 9 of 13 bindings within a factor of 1.5 (median error 18%), while H in Al, N in Fe, O in Ta and Ag in Al were 36 to 70% too weak. Differences between like cases had 13 of 16 signs right, but a median error of 53%, where 50% was allowed. That covers only the hosts Al, Fe, Ni, Cu, Ag, Ta and W."], "members": [{"member": "1/2⟨110⟩ 60° dislocation", "PBEsol": 0.35, "r²SCAN": 0.41, "RPBE": 0.38}, {"member": "1/2⟨110⟩ edge dislocation", "PBEsol": 0.36, "r²SCAN": 0.43, "RPBE": 0.41}], "agreement": {"margin": 0.03, "all methods": {"on_each_member's_sign": {"agree": 2, "disagree": 0}, "on_each_pair's_order": {"agree": 0, "disagree": 0, "too_close_to_tell": 1}}, "r²SCAN against PBEsol": {"on_each_member's_sign": {"agree": 2, "disagree": 0}, "on_each_pair's_order": {"agree": 0, "disagree": 0, "too_close_to_tell": 1}, "mean_difference": 0.065, "mean_absolute_difference_as_percent_of_the_mean_size": 18.3, "mean_absolute_difference_in_changes_between_members_as_percent_of_their_mean_size": null}, "RPBE against PBEsol": {"on_each_member's_sign": {"agree": 2, "disagree": 0}, "on_each_pair's_order": {"agree": 0, "disagree": 0, "too_close_to_tell": 1}, "mean_difference": 0.04, "mean_absolute_difference_as_percent_of_the_mean_size": 11.3, "mean_absolute_difference_in_changes_between_members_as_percent_of_their_mean_size": null}}}]}